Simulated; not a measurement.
{"formula": "Bi6HfO8(PO4)2", "space_group": "C2", "property": "Bader charges", "method": {"name": "r²SCAN, with Bader's analysis of the density", "program": "our DFT code", "known_error": "In our tests on over 100 crystals, our DFT code's and VASP's mean charges of an element differed by 0.01 e in the median, and by about 0.3 e at most, in perchlorates, where our DFT code's match a calculation with all the electrons."}, "notes": ["Sites are numbered by element in the order of the structure's list, and are given only where an element's atoms differ by 0.05 e or more.", "A Bader charge is not an oxidation state: in a salt it's usually smaller, and in an alloy it also counts how the atoms share the space.", "Our own script averages the atoms' charges, and gives any maximum of the density on a bond between two like atoms of a non-metal or metalloid to those atoms.", "The values leave out spin–orbit coupling.", "The remaining notes are on the crystal's structure and ground state.", "With spin–orbit coupling a gap in r²SCAN is usually too narrow, so it needn't be nearer the real one than the gap without."], "structure": {"cell": {"a": 15.581, "b": 5.458, "c": 11.429, "beta": 132.78}, "sites": [["Bi", "4c", 0.0089, 0, 0.3503], ["Bi", "4c", 0.1654, 0.4974, 0.6786], ["Bi", "4c", 0.1799, 0.5556, 0.0174], ["Hf", "2a", 0, 0.9827, 0], ["P", "4c", 0.1326, 0.4794, 0.2774], ["O", "2b", 0, 0.2493, 0.5], ["O", "2b", 0, 0.7638, 0.5], ["O", "4c", 0.0507, 0.6972, 0.166], ["O", "4c", 0.0683, 0.2427, 0.172], ["O", "4c", 0.1383, 0.4644, 0.4144], ["O", "4c", 0.1465, 0.7367, 0.8189], ["O", "4c", 0.1474, 0.2304, 0.8142], ["O", "4c", 0.1529, 0.9294, 0.058], ["O", "4c", 0.2486, 0.5017, 0.318]], "relaxed_in": "r²SCAN", "starting_structure": "a guess, made by putting other elements into another crystal's structure, and relaxing or resizing it with learned potentials"}, "values": {"mean_charges_e": {"Bi": 1.99, "Hf": 2.75, "P": 3.86, "O": -1.4}, "charges_of_unlike_sites_e": {"Bi1": 1.99, "Bi2": 2.02, "Bi3": 1.97, "O1": -1.24, "O2": -1.25, "O3": -1.55, "O4": -1.54, "O5": -1.56, "O6": -1.24, "O7": -1.23, "O8": -1.3, "O9": -1.55}, "mean_basin_volumes_Å3": {"Bi": 18.9, "Hf": 9.9, "P": 2.9, "O": 14.2}}, "ground_state": {"method": "r²SCAN", "program": "our DFT code", "energy_above_hull_meV_per_atom": 0, "magnetic_order": "none"}, "notes_on_the_results": {"notes": ["The remaining notes are on the crystal's structure and ground state.", "Without spin–orbit coupling, a wide gap in r²SCAN of an oxide of Bi is typically within about 10% of the measured edge of absorption."]}, "run_times": {"this_property": ["Our DFT code, r²SCAN single point with Bader charges (25 atoms, 144 k-points): 32 s on 16 vCPUs (AMD EPYC)."]}}